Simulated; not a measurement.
{"property": "local vibrational modes of a defect", "host": "silicon", "formula": "Si", "defect": "C on a site of Si paired with an interstitial C", "symbol": "C_Si–C_i", "charge": "0", "space_group_of_the_host": "Fd-3m", "series": ["Local modes of C on a site of Si paired with another defect, in silicon", "Local modes of C_Si–C_i in silicon, by charge", "Local modes of C_Si–C_i(0) across hosts"], "method": "Every value is calculated by DFT, and not measured, in the plane-wave PAW program VASP 6.6.1, and is in the meta-GGA r²SCAN unless it's under another method's name. The cell has 216 sites, on the lattice of r²SCAN in our DFT code, with one mean-value k-point, a cutoff of 500 eV and the PAW files C_GW_new and Si. Each run began with a rough one in PBEsol. The form and spin that it starts from were the lowest at this charge in HSE06, in a search of many sites, shapes and spins in our DFT code, on an earlier build, in which this charge is stable for some Fermi levels. That leaves out states whose carrier spreads into the host's bands. Such a search misses a lower form in about 4% of cases. r²SCAN relaxed that start, and moved each light atom (C#2 and C#1) by ±0.02 Å along three axes. The other force constants began as the perfect supercell's in r²SCAN, with guessed springs for new bonds. Those that a local mode needs were then calculated, by further moves along it, until at least 95% of it lay along calculated moves. That analysis is by our own code. To compare methods, r²SCAN, the screened hybrid HSE06 and the GGAs PBEsol and RPBE were each set to relax the defect in a cell of 64 sites with one k-point, and to move it there along the highest of those modes, up to three (only the highest of a degenerate set), allowing for a small change in their shape. All keep that one lattice. Each method's own would change its values. There is no dispersion term, spin–orbit coupling, temperature or zero-point expansion of the lattice.", "lab_check": "For modes of heavier atoms, r²SCAN passed a check against 45 measured lines in semiconductors, with none in an oxide. It found no mode for one. Its harmonic values of the rest were 2.0% off on average and 9% at worst, and its changes between defects in one host were 8% off, with the right sign in 269 of the 270 that were over 3%. HSE06 was about 2% off, and PBEsol and RPBE 3 to 4% too low. Over both H and heavier atoms, 45 isotope shifts were 4.6% off. Most of the measured lines were read in abstracts, reviews and tables, and no mode in a gap of the host's bands was among them.", "known_error": "In four defects in silicon, a 2×2×2 k-mesh changed the local modes in this cell by at most 1.3%. But it changed the two of H beside Pt by 6% and 25%, and H beside Ag didn't converge on it, so a defect with a deep level and a soft bond can be much further off. Harder PAW files at 950 eV changed 115 defects' modes by 0.5% on average and 7% at most. Moving every atom changed three defects' by at most 0.2%. A mode near a band's edge can count as local in one cell and not in another, and one can be missed if it's weakly localised, above all in a gap, or if it lies mostly on a displaced neighbour. Under 1,000 cm⁻¹ HSE06's values, which come from its forces, are now and then rough. ", "definitions": "A local mode here lies outside the perfect crystal's phonon bands (over 1% above their top, or in a gap and 2.5% clear of them), and has at least 30% of its kinetic energy on the light atoms and their neighbours. The defect's other atoms may have modes of their own, which are given apart, and only where they were calculated and lie over 2% above the bands. The point group is that of the atoms within about 3 Å of the defect, to 0.05 Å. Modes that it makes degenerate are given as one, at their mean, since the cell's shape and its k-points can split them, and can lower the point group too. Wavenumbers are harmonic unless they're called anharmonic, and are for each element's commonest isotope. Whether a mode shows in infrared absorption or Raman scattering isn't calculated. A light atom's force constants and own wavenumbers are with every other atom held, along its three principal axes, and aren't lines of a spectrum. Its quartiles are those of the wavenumbers among which its kinetic energy along that axis is shared once all atoms move. Inside the host's bands these are rough, since they rest mostly on the perfect crystal's force constants, and are no sharp lines. A small v is a vacancy.", "notes": ["In the search another spin lay within about 0.1 eV, so its spin is undecided."], "structure_in_r²SCAN": {"shape": "One C lies 0.72 Å from a 4-fold site of Si, with 1 C at 1.43 Å and 2 Si at 1.90 Å. One C lies 0.71 Å from a 4-fold site of Si, with 1 C at 1.43 Å and 2 Si at 1.90 Å. Those two atoms are 1.43 Å apart.", "point_group": "D2d", "atoms_Å": {"C#1": "0.000 0.000 0.000", "C#2": "0.000 0.001 -1.430", "Si#3": "1.226 1.226 0.776", "Si#4": "1.226 -1.228 -2.202", "Si#5": "-1.228 1.226 -2.202", "Si#6": "-1.230 -1.230 0.768"}, "largest_force_left_eV/Å": 0.005}, "electrons_in_r²SCAN": {"net_spin_μB": 2, "moments_in_the_atoms'_spheres_μB": {"C#1": 0.36, "C#2": 0.36}, "least_gap_within_one_spin_at_the_k_point_eV": 0.98, "energies_of_other_net_spins_above_it_unrelaxed_with_64_sites_and_one_k_point_eV": {"0 μB, with every electron paired (opposed spins weren't tried, and may lie lower)": 0.61, "4 μB": 1.32}}, "top_of_the_host's_phonon_bands_in_r²SCAN": "519 cm⁻¹, from the force constants of a perfect cell of 216 sites.", "local_modes": [{"r²SCAN_wavenumber_cm⁻¹": 1147, "degeneracy": 1, "lies": "121% above the host's phonon bands", "motion": "It mainly stretches C#1–C#2.", "shares_of_its_kinetic_energy": {"C#2": 0.5, "C#1": 0.5}, "moves_for_a_longest_of_1": {"C#1": "0.00 0.00 1.00", "C#2": "0.00 0.00 -1.00"}, "changes_of_bonds_with_those_moves": {"C#1–C#2": 2.0, "C#2–Si#4": -0.42, "C#2–Si#5": -0.42, "C#1–Si#3": -0.42, "C#1–Si#6": -0.41}, "direction_of_C#2's_move": "0° from a ⟨100⟩ direction", "isotopes_in_r²SCAN": [{"change": "¹³C in place of ¹²C at C#2 and C#1", "wavenumber_cm⁻¹": 1102, "shift_cm⁻¹": -45.1}], "by_method_with_64_sites_and_one_k_point_cm⁻¹": {"r²SCAN": 1155, "HSE06": 1182, "PBEsol": 1159, "RPBE": 1143}, "methods'_range_as_%_of_their_mean": 3.4}, {"r²SCAN_wavenumber_cm⁻¹": 749, "degeneracy": 2, "split_in_this_cell_into_cm⁻¹": [751, 747], "lies": "44% above the host's phonon bands", "shares_of_its_kinetic_energy": {"C#1": 0.4, "C#2": 0.4, "Si#3": 0.05, "Si#4": 0.05, "Si#5": 0.05, "Si#6": 0.05}, "isotopes_in_r²SCAN": [{"change": "¹³C in place of ¹²C at C#2 and C#1", "wavenumber_cm⁻¹": 725, "shift_cm⁻¹": -23.6}], "by_method_with_64_sites_and_one_k_point_cm⁻¹": {"r²SCAN": 751, "HSE06": 759, "PBEsol": 744, "RPBE": 741}, "methods'_range_as_%_of_their_mean": 2.4}, {"r²SCAN_wavenumber_cm⁻¹": 550, "degeneracy": 1, "lies": "6% above the host's phonon bands", "shares_of_its_kinetic_energy": {"C#1": 0.26, "C#2": 0.26, "Si#5": 0.11, "Si#4": 0.11, "Si#6": 0.1, "Si#3": 0.1}, "moves_for_a_longest_of_1": {"C#1": "0.01 0.01 -1.00", "C#2": "0.00 0.00 -1.00", "Si#3": "0.19 0.19 0.32", "Si#4": "-0.20 0.20 0.32", "Si#5": "0.20 -0.20 0.32", "Si#6": "-0.19 -0.20 0.31"}, "changes_of_bonds_with_those_moves": {"C#2–Si#4": -0.79, "C#2–Si#5": -0.79, "C#1–Si#3": 0.77, "C#1–Si#6": 0.8}, "direction_of_C#1's_move": "1° from a ⟨100⟩ direction", "isotopes_in_r²SCAN": [{"change": "¹³C in place of ¹²C at C#2 and C#1", "wavenumber_cm⁻¹": 540, "shift_cm⁻¹": -10.7}], "by_method_with_64_sites_and_one_k_point_cm⁻¹": {"r²SCAN": 550, "HSE06": 557, "PBEsol": 535, "RPBE": 536}, "methods'_range_as_%_of_their_mean": 4.0}], "light_atoms_in_r²SCAN": [{"atom": "C#2", "neighbours_Å": {"C#1": 1.43, "Si#4": 1.899, "Si#5": 1.9}, "principal_axes": [{"axis": "0.00 0.00 1.00", "force_constant_eV/Å²": 33.4, "own_wavenumber_cm⁻¹": 870, "quartiles_cm⁻¹": [550, 550, 1150]}, {"axis": "-0.71 0.71 0.00", "force_constant_eV/Å²": 20.4, "own_wavenumber_cm⁻¹": 681, "quartiles_cm⁻¹": [750, 750, 750]}, {"axis": "0.71 0.71 0.00", "force_constant_eV/Å²": 5.53, "own_wavenumber_cm⁻¹": 354, "quartiles_cm⁻¹": [330, 360, 390]}]}, {"atom": "C#1", "neighbours_Å": {"C#2": 1.43, "Si#3": 1.899, "Si#6": 1.901}, "principal_axes": [{"axis": "0.00 0.00 1.00", "force_constant_eV/Å²": 33.4, "own_wavenumber_cm⁻¹": 870, "quartiles_cm⁻¹": [550, 550, 1150]}, {"axis": "0.71 0.71 0.00", "force_constant_eV/Å²": 20.3, "own_wavenumber_cm⁻¹": 678, "quartiles_cm⁻¹": [750, 750, 750]}, {"axis": "0.71 -0.71 0.00", "force_constant_eV/Å²": 5.41, "own_wavenumber_cm⁻¹": 350, "quartiles_cm⁻¹": [330, 360, 380]}]}], "bonds_by_method_with_64_sites_and_one_k_point_Å": {"C#1–C#2": {"r²SCAN": 1.429, "HSE06": 1.425, "PBEsol": 1.421, "RPBE": 1.429}}, "host_crystal": {"primitive_cell_Å": ["0.0000 2.7221 -2.7221", "-2.7221 -2.7221 0.0000", "0.0000 2.7221 2.7221"], "supercell_matrices": {"216 sites": [[-3, -6, -3], [-3, 0, 3], [-3, 0, -3]], "64 sites": [[-2, -4, -2], [-2, 0, 2], [-2, 0, -2]]}}, "run_times": ["r²SCAN relaxation, force constants and local modes, in VASP, in the main cell (217 atoms): 9,057 s on 32 vCPUs (AMD EPYC).", "r²SCAN relaxation and displacements, in VASP, in the small cell (65 atoms): 753 s on 16 vCPUs (AMD EPYC).", "HSE06 relaxation and displacements, in VASP, in the small cell (65 atoms): 1,286 s on 32 vCPUs (AMD EPYC).", "PBEsol relaxation and displacements, in VASP, in the small cell (65 atoms): 329 s on 16 vCPUs (AMD EPYC).", "RPBE relaxation and displacements, in VASP, in the small cell (65 atoms): 170 s on 16 vCPUs (Intel Xeon).", "r²SCAN single point at another spin, in VASP, in the small cell, 2 runs (65 atoms): 64 to 89 s each on 16 vCPUs (AMD EPYC)."]}